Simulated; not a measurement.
{"subject": "a clean grain boundary", "material": "TaN (WC type)", "boundary": "(0001) twin boundary", "method": "Plane-wave PAW DFT in our DFT code, at 0 K, without vibrations or spin–orbit coupling. The cell is a periodic bicrystal of 16 atoms, with two equivalent boundaries about 11 Å apart. r²SCAN relaxed its atoms (to 0.01 eV/Å, from a shaken start in place of the program's test for saddles) and its third vector, with the other two held at r²SCAN's bulk lattice. The boundary's energy is the bicrystal's excess over the perfect crystal, on the same k-points in the plane. The work of separation is the energy to part one boundary into two faces in 4 times its repeat, so it has no plastic work and no larger reconstruction. The faces are as the cut leaves them, and may keep part of the boundary. They may also be rough, or rebuild within that repeat as they relax. r²SCAN relaxed the faces on a coarser mesh, and their energy is on one as fine as the bicrystal's. Wherever its k-points in the plane aren't the bicrystal's, the work counts from a further single point of the bicrystal on them. The values in PBEsol and RPBE are single points on r²SCAN's structures, scaled evenly to each method's own bulk volume. The bicrystal's mesh has 450 k-points, a Gaussian smearing of 0.15 eV is extrapolated to none, and the smooth cutoff's middle is 510 eV in r²SCAN, 480 eV in PBEsol and 480 eV in RPBE. The search for lower electronic states was on for these energies.", "search": "Potentials only proposed the structures. 1,372 trials, many with annealing, varied the grains' slide and the boundary's number of atoms, in repeats of up to 8 coincidence cells, at the crystal's own composition. Most ran on the learned potential NEP89, and the learned potential PET-MAD ranked the best. The first two searches, which were independent, ended on the same energy. No other form came close on the potential, and r²SCAN relaxed this one. The cut is the weaker in r²SCAN of the two weakest that the potential found in 276 trials, in the boundary's own repeat and a larger one. It tried flat and wavy cuts, and others from annealing which side each atom goes to, on a fitted count of broken bonds.", "lab_check": "Our energies of conducting compounds' boundaries have no lab check, as we found no usable measurement.", "our_tests": "These are of samples from all our crystals. Of 62 boundaries searched again, about three times as long and from other seeds, 4 fell by 3 to 5% in energy and no other by over 1%. In 30, grains 1.7 times as thick changed the energy by 1.3% on average (at most 6.5%), and the excess volume by 0.03 Å (10% of its mean). Relaxing 13 again, with no symmetry and the program's own tolerances and test for saddles, left 12 within 0.5%, while one grain of the other transformed. On six, VASP's r²SCAN was within 3% of our DFT code's in the work of separation, and in the energy within 4%, or 0.003 J/m² for a twin of 0.02.", "doubts": ["Its work of separation is an upper bound, as a larger repeat or a further search may find a weaker cut."], "geometry": {"relation": "The upper grain is the lower one turned by 180° about the boundary's normal.", "disorientation_deg": 60, "lower_grain's_directions": {"x": "[11-20]", "y": "[-1100]"}, "r²SCAN_lattice_constants_A": [2.937, 2.937, 2.885], "in_series": ["twins by 180° about the boundary's normal"]}, "boundary_energy_J_m2": {"r²SCAN": 0.287, "PBEsol": 0.285, "RPBE": 0.312}, "work_of_separation_J_m2": {"r²SCAN": 6.66, "PBEsol": 7.05, "RPBE": 5.34}, "agreement": "The methods agree on the sign of the boundary's energy, and span 9% of r²SCAN's value. The methods agree on the sign of the work of separation, and span 26% of r²SCAN's value.", "r²SCAN_plain_faces": {"about": "r²SCAN relaxed the perfect crystal's slab, 14 Å thick or more and in its smallest repeat, at the flat cut on this plane that the potential found weakest. Where the grains' planes differ, it's the mean of their two slabs. They weren't rebuilt, and here lie well above the faces that the boundary's own cut leaves. The work to those faces is the work of that cleaving less the boundary's energy.", "work_of_cleaving_the_perfect_crystal_J_m2": 8.18, "work_of_separation_to_those_faces_J_m2": 7.9}, "r²SCAN_form": {"about": "A bond joins unlike atoms within 2.78 Å, so any between like atoms go uncounted. An atom is disturbed if its nearest shells, of twelve or more atoms, lie, as a root mean square, over a tenth of the shortest bond from their places in either grain. A hole's radius is the distance from its middle to the nearest nucleus. Counts are for one boundary.", "excess_volume_A3_per_A2": -0.07, "repeat_in_coincidence_cells": 1, "repeat's_area_A2": 7.5, "the_boundary's_plane_is": "no mirror or glide plane", "disturbed_atoms_per_nm2": 40.2, "net_bonds_missing_per_nm2": 0.0, "bonds_cut_in_separation_per_nm2": 40.2, "shortest_distances_A": {"bicrystal": {"N–N": 2.85, "N–Ta": 2.21, "Ta–Ta": 2.88}, "bulk": {"N–N": 2.88, "N–Ta": 2.23, "Ta–Ta": 2.88}}, "roomiest_hole's_radius_A": {"bicrystal": 1.84, "bulk": 1.84}}, "r²SCAN_sites": {"about": "The 2 most disturbed of the boundary's unlike sites, and then the bulk's.", "columns": ["element", "height_over_the_boundary_A", "in_each_repeat", "bonds", "shortest_bond_A", "mean_bond_A", "voronoi_volume_A3", "bader_charge_e"], "rows": [["N", 0.0, 1, 6, 2.21, 2.21, 10.5, -1.73], ["Ta", 1.41, 2, 6, 2.21, 2.22, 10.7, 1.7], ["Ta", "bulk", null, 6, 2.23, 2.23, 10.8, 1.66], ["N", "bulk", null, 6, 2.23, 2.23, 10.8, -1.66]]}, "r²SCAN_structure": {"about": "The relaxed bicrystal, in Cartesian Å. One boundary lies at z = 11.47, and the other at about 0.", "cell": [[2.937, 0.0, 0.0], [-1.468, 2.543, 0.0], [0.0, 0.0, 22.939]], "atoms": ["N 0.73 1.27 0.00", "Ta -0.73 2.12 1.41", "N 0.73 1.27 2.85", "Ta -0.73 2.12 4.29", "N 0.73 1.27 5.73", "Ta -0.73 2.12 7.18", "N 0.73 1.27 8.62", "Ta -0.73 2.12 10.06", "N 0.73 1.27 11.47", "Ta 2.20 0.42 12.88", "N 0.73 1.27 14.32", "Ta 2.20 0.42 15.76", "N 0.73 1.27 17.20", "Ta 2.20 0.42 18.65", "N 0.73 1.27 20.09", "Ta 2.20 0.42 21.53"]}, "notes_on_the_results": {"doubts": ["In r²SCAN, PBEsol and RPBE the cleaved cell is spin-polarised."]}, "run_times": ["search for the boundary's low forms, on the learned potential NEP89 (in LAMMPS) and the learned potential PET-MAD, 2 runs: 460 to 533 s each on 16 vCPUs (AMD EPYC, Intel Xeon).", "r²SCAN relaxation of the bulk, in our DFT code (2 atoms): 33 s on 16 vCPUs (AMD EPYC).", "r²SCAN relaxation of one form of the boundary, with single points of it and of the perfect crystal, in our DFT code (16 atoms): 27 s on 8 vCPUs (AMD EPYC).", "choice of the supercell (144 atoms): 1 s on 16 vCPUs (AMD EPYC).", "r²SCAN relaxation of the boundary's supercell, in our DFT code, 2 runs (144 atoms): 22 to 156 s each on 16 vCPUs (AMD EPYC).", "search for the weakest cut, on the learned potential PET-MAD, 2 runs (16 to 64 atoms): 22 to 38 s each on 16 vCPUs (AMD EPYC, Intel Xeon).", "r²SCAN relaxation and single point of the cleaved cell, in our DFT code, 3 runs (10 to 16 atoms): 183 to 400 s each on 8 vCPUs (AMD EPYC, Intel Xeon).", "r²SCAN single points of the bicrystal and the perfect crystal, in our DFT code (16 atoms): 89 s on 8 vCPUs (AMD EPYC).", "search for the weakest cut, by annealing on broken bonds and then on the learned potential PET-MAD, 2 runs (16 to 64 atoms): 34 to 66 s each on 16 vCPUs (AMD EPYC, Intel Xeon).", "r²SCAN relaxation and single point of the cleaved cell, in our DFT code, 2 runs (64 atoms): 35 to 93 s each on one H100.", "r²SCAN single point of the bicrystal, on the k-points of its wider cleaved cell, in our DFT code (16 atoms): 68 s on 8 vCPUs (AMD EPYC).", "PBEsol relaxation of the bulk, in our DFT code (2 atoms): 27 s on 16 vCPUs (AMD EPYC).", "PBEsol single points of the bicrystal and the perfect crystal, in our DFT code (16 atoms): 33 s on 8 vCPUs (AMD EPYC).", "PBEsol single point of the cleaved cell, in our DFT code (64 atoms): 33 s on one H100.", "PBEsol single point of the bicrystal, on the k-points of its wider cleaved cell, in our DFT code (16 atoms): 31 s on 8 vCPUs (AMD EPYC).", "RPBE relaxation of the bulk, in our DFT code (2 atoms): 26 s on 16 vCPUs (AMD EPYC).", "RPBE single points of the bicrystal and the perfect crystal, in our DFT code (16 atoms): 31 s on 8 vCPUs (AMD EPYC).", "RPBE single point of the cleaved cell, in our DFT code (64 atoms): 28 s on one H100.", "RPBE single point of the bicrystal, on the k-points of its wider cleaved cell, in our DFT code (16 atoms): 30 s on 8 vCPUs (AMD EPYC).", "search for the perfect crystal's weakest flat cut, on the learned potential PET-MAD (10 atoms): 24 s on 8 vCPUs (AMD EPYC)."]}